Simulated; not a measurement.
{"material": "Pm-3n W(111) on P-3m1 Ge₂Sb₂Te₅(0001)", "family": "metals on semiconductors and insulators", "design": {"substrate": "Ge2Sb2Te5", "film": "W Pm-3n", "fit": 1}, "method": "One abrupt interface between two stoichiometric slabs in vacuum, at 0 K, with the film strained to the substrate. Indices are on the axes of each space group's standard setting. Each crystal was relaxed beforehand in r²SCAN+rVV10 in VASP. The learned potential PET-MAD ranked its faces and endings, and with D3 chose the arrangement, and but for magnetic metals and some other magnets set the film's thinning and inner displacements and each slab's far face, which DFT holds as they are. r²SCAN+rVV10 in our DFT code (PAW, 480 eV, dipole correction) relaxed up to 6 Å on each side of the interface, and the same atoms of each slab alone, for up to three pairs of endings. The values are those of the pair with the highest work of separation less the cost of its two cuts, which is the potential's less what the bare slabs gain in DFT. Band edges are those of the unstrained bulk crystals in HSE06, plus any spin–orbit shift from r²SCAN in VASP, lined up by the atoms' potentials in each slab's middle, and followed to the interface along any field there.", "check_against_measurements": {"summary": "The barriers were compared with published measurements on 249 pairs, whatever face was measured and with a pair's two barriers related by its measured gap, and were 0.45 eV off for electrons and 0.53 for holes (root mean square), with the largest misses on wide gaps. Their differences between two substrates under one metal beat predicting none, though for electrons only narrowly without the gaps of over 5 eV, but those between two metals on one substrate didn't: they were 0.44 eV off against 0.38, though 70% of those measured at 0.2 eV or more had the right sign. The works were compared with those of 62 pairs, mostly from liquid drops on ceramics or glass and then raised by 28% (the median by which the solid metals' calculated surface energies exceed their liquids' measured surface tensions), and were 0.76 J/m² too high on average, most of all on nitrides, SiC and diamond, and their differences were worse than predicting none (1.04 against 0.54 J/m²). The dipole is unchecked. Where two metals' barriers were calculated to differ by 0.65 eV or more, the measured difference was typically a third of that, so a ranking of metals is the calculation's, and may not hold in real contacts. The 25 electron barriers that were calculated at 0.6 eV or less, with 1.5 eV or more for holes, were 0.5 eV too low on average. About a fifth of the library was added after this comparison: most of its magnets, ordered alloys and semimetals, every crystal of over 24 atoms, and those with Pr, Nd or a noble gas. Eleven electron barriers with those metals, seven of them Cr's, were then 0.77 eV off, or 0.43 without Cr on BN, which was 2.2 eV too low. Three more were stopped unfinished.", "properties": {"electron barrier": {"bar": "missed, with an error in a change of substrate of 0.63 eV, against a bar of 0.40 and 1.31 for predicting no change", "least_change_taken_as_resolved": "0.65 eV"}, "hole barrier": {"bar": "missed, with an error in a change of substrate of 0.80 eV, against a bar of 0.40 and 1.71 for predicting no change", "least_change_taken_as_resolved": "0.8 eV"}}, "failed": {"a barrier's change between two metals on one substrate": "an error of 0.44 eV, against a bar of 0.40 and 0.38 for predicting no change", "work of separation": "an error in a change of 1.04 J/m², against a bar of 0.45 and 0.54 for predicting no change"}}, "known_limit": "Against measurements of liquid metals on crystals with a gap, this method's works of separation did worse than predicting no change. They are those of ideal, clean faces, and can be many times the measured ones, above all on diamond, SiC and nitrides.", "warnings": ["Spin–orbit coupling may close or invert Ge₂Sb₂Te₅'s gap, which these edges don't allow for, so they may be out by a few tenths of an eV.", "Ge₂Sb₂Te₅ is a small ordered cell, which stands for a crystal whose mixed atoms are usually disordered. Its gap and band edges may differ from a random one's by a few tenths of an eV.", "Nothing tests how far the two crystals would react in time, or whether this interface could be grown. Other faces, endings or oxygen contents can give very different values."], "caution": "Some of these results are doubtful; see the notes after them.", "substrate": {"formula": "Ge2Sb2Te5", "space_group": "P-3m1", "lattice_lengths_A": [4.243, 4.243, 17.33], "face": "(0001)", "cells_in_the_ending": 1, "outer_planes_before_relaxing": "Te, Sb at 1.7 Å", "on_the_relaxed_bare_face": "each element's outermost atom lies at a depth of 0.0 Å for Te, 1.7 Å for Sb and 5.4 Å for Ge", "hse06_gap_eV": 0.33, "r2scan_rvv10_gap_without_spin_orbit_coupling_eV": 0.37, "spin_orbit_coupling_included": true, "bare_ionisation_energy_eV": 4.66, "bare_electron_affinity_eV": 4.33}, "film": {"formula": "W", "space_group": "Pm-3n", "lattice_lengths_A": [5.037, 5.037, 5.037], "face": "(111)", "cells_in_the_ending": 1, "outer_planes_before_relaxing": "W, W₃ at 0.7 Å, W at 1.5 Å, W₃ at 2.2 Å", "note": "The lattice lengths are the unstrained crystal's, and the bare levels the strained film's.", "bare_work_function_eV": 4.24}, "fit": "1 cell of W(111) on 3 of Ge₂Sb₂Te₅(0001), with [1-10] along [1-100], in 46.8 Å² and 86 atoms; the film is strained by +3.2% and +3.2% in the plane and −2.7% along its normal", "values": {"electron_barrier_eV": 0.46, "hole_barrier_eV": -0.13, "work_of_separation_J_per_m2": 2.81, "shortest_distance_across_A": 2.69, "interface_dipole_eV": -0.56}, "standard_errors": {"electron_barrier_eV": 0.2, "hole_barrier_eV": 0.2, "interface_dipole_eV": 0.2}, "definitions": {"electron_barrier_eV": "The substrate's conduction edge less the Fermi level.", "hole_barrier_eV": "The Fermi level less the substrate's valence edge.", "work_of_separation_J_per_m2": "The energy to part the interface into two relaxed slabs, with the film still strained.", "shortest_distance_across_A": "The shortest distance between an atom of the substrate and one of the film.", "interface_dipole_eV": "How far joining raises the film's levels against the substrate's, from where a common vacuum level puts them.", "standard_errors": "Rough allowances for tied endings, a field in a slab, charge in r²SCAN's bands or a semimetal's gap on the k-mesh. They aren't statistical, and leave out the method's own error."}, "search": ["the learned potential PET-MAD, with D3's dispersion, relaxed 32 placings of 2 pairs of endings, and has a work of separation of 2.78 J/m² for this one", "Ge₂Sb₂Te₅ ends, before relaxing and in one cell of its face, in Te, Sb at 1.7 Å", "W ends, before relaxing and in one cell of its face, in W, W₃ at 0.7 Å, W at 1.5 Å, W₃ at 2.2 Å"], "other_endings": ["in the same DFT with W ending in W₃, W at 0.7 Å, W₃ at 1.5 Å, W at 2.2 Å, which ranks 0.18 J/m² behind: electron barrier −0.11 eV, hole barrier 0.45 eV, dipole +0.20 eV and work of separation 2.62 J/m², with a bare work function of 4.42 eV for W and W–Te nearest across (its joined cell's furthest atom, of Sb, moved 1.41 Å; less sure, for charge in r²SCAN's own bands, a negative barrier, a rearranged joined cell and the start of a reaction or of mixing)"], "bonding": "shortest distance across 2.69 Å (W–Te, the film's atom first); contacts within 1.17 times their covalent radii and 0.7 Å of both atoms' shortest: W–Te 29.9 per nm² at 2.69–3.14 Å, W–Sb 4.3 per nm² at 2.80–3.11 Å", "structure": {"cell_A": [[0.0, 7.35, 0.0], [-6.365, -3.675, 0.0], [0.0, 0.0, 57.6]], "symbols": "Te Sb Te Ge Te Ge Te Sb Te Te Sb Te Ge Te Ge Te Sb Te Te Sb Te Ge Te Ge Te Sb Te Te Sb Te Ge Te Ge Te Sb Te Te Sb Te Ge Te Ge Te Sb Te Te Sb Te Ge Te Ge Te Sb Te W W W W W W W W W W W W W W W W W W W W W W W W W W W W W W W W", "substrate_atoms": 54, "positions_from_the_learned_potential_A": [[-2.12, 1.23, 6.78], [-4.24, 0.0, 8.48], [-4.24, 2.45, 10.5], [-2.12, 1.22, 12.16], [-4.24, -0.0, 13.88], [-4.24, 2.45, 15.6], [-2.12, 1.22, 17.26], [-4.24, -0.0, 19.29], [-4.24, 2.45, 20.99], [-2.12, 1.22, 24.1], [-4.24, -0.0, 25.8], [-4.24, 2.45, 27.83], [-2.12, 1.22, 29.49], [-4.24, -0.0, 31.21], [-4.24, 2.45, 32.93], [-2.09, 1.23, 34.6], [-4.85, -1.51, 38.46], [-4.88, 2.92, 39.81], [-4.24, -2.45, 6.78], [-6.36, -3.67, 8.48], [-6.36, -1.22, 10.5], [-4.24, -2.45, 12.16], [0.0, 0.0, 13.88], [0.0, 2.45, 15.6], [-4.24, -2.45, 17.26], [0.0, 0.0, 19.29], [0.0, 2.45, 20.99], [-4.24, -2.45, 24.1], [0.0, 0.0, 25.8], [0.0, 2.45, 27.83], [-4.24, -2.45, 29.49], [0.0, 0.0, 31.21], [0.0, 2.45, 32.93], [-4.24, -2.42, 34.45], [-0.69, 6.9, 36.44], [-0.98, 3.75, 39.26], [-6.36, 1.23, 6.78], [-2.12, 3.68, 8.48], [-2.12, -1.22, 10.5], [-6.36, 1.22, 12.16], [-2.12, 3.67, 13.88], [-2.12, 6.12, 15.6], [-6.36, 1.22, 17.26], [-2.12, 3.67, 19.29], [-2.12, 6.12, 20.99], [-6.36, 1.22, 24.1], [-2.12, 3.67, 25.8], [-2.12, 6.12, 27.83], [-6.36, 1.22, 29.49], [-2.12, 3.67, 31.21], [-2.12, 6.12, 32.93], [-6.25, 1.22, 34.53], [-2.65, 4.79, 36.84], [-2.03, 0.12, 39.73], [-5.87, -0.54, 50.82], [-2.89, 0.02, 50.82], [-4.87, 2.35, 50.81], [-0.31, 0.61, 50.43], [-0.82, 5.11, 49.7], [-3.94, -2.09, 49.69], [-2.51, 2.48, 49.69], [-4.54, 0.61, 48.91], [-1.83, -0.31, 48.27], [-5.11, 3.42, 48.28], [-0.33, 2.39, 48.27], [-2.42, 4.28, 47.62], [-2.97, 1.53, 46.87], [-6.13, 1.52, 46.87], [-4.54, -1.22, 46.87], [-0.3, 0.61, 46.15], [-3.98, 3.38, 45.45], [-0.86, 3.38, 45.45], [-2.43, -1.26, 45.45], [-4.55, 0.61, 44.73], [-5.09, -2.16, 44.05], [-1.87, 1.5, 44.04], [-0.29, 6.18, 44.06], [-2.42, 4.28, 43.32], [-6.14, -0.29, 42.65], [-3.01, -0.32, 42.65], [-4.51, 2.41, 42.68], [-0.26, 0.65, 41.86], [-0.91, 5.41, 41.4], [-4.15, -2.24, 41.29], [-2.31, 2.42, 41.32], [-4.68, 0.31, 40.56]], "relaxed_positions_A": [[-2.12, 1.23, 6.78], [-4.24, 0.0, 8.48], [-4.24, 2.45, 10.5], [-2.12, 1.22, 12.16], [-4.24, 0.0, 13.88], [-4.24, 2.45, 15.6], [-2.12, 1.22, 17.26], [-4.24, 0.0, 19.29], [-4.24, 2.45, 20.99], [-2.12, 1.22, 24.1], [-4.24, 0.0, 25.8], [-4.24, 2.45, 27.83], [-2.12, 1.22, 29.49], [-4.24, 0.0, 31.21], [-4.24, 2.45, 32.93], [-2.1, 1.22, 34.64], [-4.78, -1.43, 38.32], [-4.88, 2.98, 39.86], [-4.24, -2.45, 6.78], [-6.36, -3.67, 8.48], [-6.36, -1.22, 10.5], [-4.24, -2.45, 12.16], [0.0, 0.0, 13.88], [0.0, 2.45, 15.6], [-4.24, -2.45, 17.26], [0.0, 0.0, 19.29], [0.0, 2.45, 20.99], [-4.24, -2.45, 24.1], [0.0, 0.0, 25.8], [0.0, 2.45, 27.83], [-4.24, -2.45, 29.49], [0.0, 0.0, 31.21], [0.0, 2.45, 32.93], [-4.26, -2.41, 34.48], [-0.65, 6.89, 36.38], [-0.96, 3.71, 39.28], [-6.36, 1.23, 6.78], [-2.12, 3.68, 8.48], [-2.12, -1.22, 10.5], [-6.36, 1.22, 12.16], [-2.12, 3.67, 13.88], [-2.12, 6.12, 15.6], [-6.36, 1.22, 17.26], [-2.12, 3.67, 19.29], [-2.12, 6.12, 20.99], [-6.36, 1.22, 24.1], [-2.12, 3.67, 25.8], [-2.12, 6.12, 27.83], [-6.36, 1.22, 29.49], [-2.12, 3.67, 31.21], [-2.12, 6.12, 32.93], [-6.22, 1.21, 34.54], [-2.58, 4.75, 36.85], [-2.07, 0.12, 39.78], [-5.9, -0.53, 50.83], [-2.92, 0.03, 50.83], [-4.9, 2.35, 50.82], [-0.34, 0.62, 50.44], [-0.85, 5.11, 49.71], [-3.97, -2.09, 49.71], [-2.54, 2.48, 49.71], [-4.57, 0.61, 48.92], [-1.86, -0.31, 48.29], [-5.14, 3.43, 48.29], [-0.36, 2.4, 48.29], [-2.45, 4.29, 47.63], [-3.0, 1.53, 46.88], [-6.16, 1.52, 46.88], [-4.57, -1.21, 46.88], [-0.33, 0.61, 46.16], [-4.02, 3.37, 45.47], [-0.87, 3.38, 45.47], [-2.46, -1.24, 45.46], [-4.58, 0.61, 44.75], [-5.11, -2.15, 44.06], [-1.9, 1.51, 44.05], [-0.33, 6.17, 44.08], [-2.46, 4.29, 43.33], [-6.17, -0.3, 42.65], [-3.05, -0.3, 42.67], [-4.56, 2.39, 42.69], [-0.3, 0.63, 41.93], [-0.93, 5.37, 41.4], [-4.2, -2.16, 41.29], [-2.35, 2.45, 41.34], [-4.74, 0.33, 40.5]], "largest_force_eV_per_A": 0.046}, "notes_on_the_results": {"warnings": ["The Fermi level has reached r²SCAN's own valence band, whose carriers hold it back, so the barriers are less sure. The edges are read just behind the relaxed atoms.", "A negative barrier's size isn't reliable, since the edges were corrected after the charge had settled, and the k-mesh misses the band's extremum. It means that there is little or no barrier, and that the other is about the gap.", "The joined cell has rearranged, moving an atom of Sb in Ge₂Sb₂Te₅ by 2.3 Å, and another search could end elsewhere.", "The crystals have begun to react or mix, and the values include that. These atoms have lost at least half of their shortest bonds to their own crystal, and are bonded to the other: 1 Sb of Ge₂Sb₂Te₅ (from Te to W) and 1 Te of Ge₂Sb₂Te₅ (from Sb to W)."]}, "run_times": ["structure search with the learned potential PET-MAD and D3 (86 atoms): 266 s on 16 vCPUs (AMD EPYC).", "r²SCAN+rVV10 potentials and edges of a bulk crystal in our DFT code (9 atoms): 9 s on 16 vCPUs (AMD EPYC).", "HSE06 band edges of a bulk crystal in our DFT code (9 atoms): 17 s on 16 vCPUs (AMD EPYC).", "r²SCAN+rVV10 relaxation of a slab in our DFT code, 5 runs (32 to 86 atoms): 51 to 820 s each on 16 vCPUs (AMD EPYC).", "r²SCAN+rVV10 single point of a slab in our DFT code, 5 runs (32 to 86 atoms): 31 to 311 s each on 16 vCPUs (AMD EPYC, Intel Xeon)."]}